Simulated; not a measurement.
{"formula": "Ra4PbO5", "space_group": "I4", "property": "Bader charges", "method": {"name": "r²SCAN, with Bader's analysis of the density", "program": "our DFT code", "known_error": "In our tests on over 100 crystals, our DFT code's and VASP's mean charges of an element differed by 0.01 e in the median, and by about 0.3 e at most, in perchlorates, where our DFT code's match a calculation with all the electrons."}, "notes": ["Sites are numbered by element in the order of the structure's list, and are given only where an element's atoms differ by 0.05 e or more.", "A Bader charge is not an oxidation state: in a salt it's usually smaller, and in an alloy it also counts how the atoms share the space.", "Our own script averages the atoms' charges, and gives any maximum of the density on a bond between two like atoms of a non-metal or metalloid to those atoms.", "The values leave out spin–orbit coupling.", "The remaining notes are on the crystal's structure and ground state.", "Nearly all the compounds of Ra from which the hull is built are copies of like elements' compounds, so a missing competing phase is likelier than usual.", "The gap in r²SCAN is typically 20 to 30% too narrow, by our tests."], "caution": "The crystal's structure or ground state is in some doubt; see the notes after the results.", "structure": {"cell": {"a": 8.811, "c": 5.767}, "sites": [["Ra", "8c", 0.1047, 0.2969, 0], ["Pb", "2a", 0, 0, 0.4949], ["O", "2a", 0, 0, 0.1241], ["O", "8c", 0.0941, 0.2979, 0.4991]], "relaxed_in": "r²SCAN", "starting_structure": "a guess, made by putting other elements into another crystal's structure, with its cell estimated from like compounds, by learned potentials and a fit to DFT's volumes"}, "values": {"mean_charges_e": {"Ra": 1.53, "Pb": 1.07, "O": -1.44}, "charges_of_unlike_sites_e": {"O1": -1.36, "O2": -1.46}, "mean_basin_volumes_Å3": {"Ra": 28.2, "Pb": 25.7, "O": 17.1}}, "ground_state": {"method": "r²SCAN", "program": "our DFT code", "energy_above_hull_meV_per_atom": 32, "magnetic_order": "none"}, "notes_on_the_results": {"notes": ["The remaining notes are on the crystal's structure and ground state.", "The crystal's relaxation moved far from the starting structure."]}, "run_times": {"this_property": ["Our DFT code, r²SCAN single point with Bader charges (10 atoms, 180 k-points): 32 s on 4 vCPUs (Intel Xeon)."]}}